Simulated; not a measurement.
{"material": "amorphous Ge₄₀Ga₁₄S₂₃Te₂₃", "family": "chalcogenide glasses", "design": {"Ge": 40, "As": 0, "Sb": 0, "Si": 0, "Ga": 14, "chalcogens": {"Te": 50, "S": 50}}, "nominal_atomic_percent": {"Ge": 40, "Ga": 14, "S": 23.0, "Te": 23.0}, "method": "One small cell of this glass, which a learned potential quenched from the melt. r²SCAN-D3 in the DFT code relaxed the atoms without spin, in a cell whose volume the potential had set, and HSE06 was run on the result. A gap lies between a cell's highest filled and lowest empty levels at Γ. The gap without tail states leaves about four orbitals per hundred atoms out of each band. The formation energy is from the elements' crystals, with no correction. The quench is many orders of magnitude faster than any real melt's, and the glass has no hydrogen or pores, so a deposited film may be denser or lighter. This composition may crystallise or unmix when it is really melted. In tests r²SCAN-D3 lowered the potential's resting cells by 20 to 75 meV/atom, so the potential's structures are approximate.", "check_against_measurements": "None of these values has been checked against measurements.", "atoms_in_the_cell": {"Ga": 12, "Ge": 33, "S": 19, "Te": 19}, "shows_crystalline_order": false, "formation_energy_ev_per_atom": -0.147, "r2scan_gap_ev": 0.286, "r2scan_gap_without_tail_states_ev": 1.16, "hse06_gap_ev": 0.477, "hse06_gap_without_tail_states_ev": 1.467, "relaxation": {"converged": true, "steps": 9, "energy_change_ev": -1.527, "largest_force_left_ev_per_angstrom": 0.023}, "structure_from_the_learned_potential": {"cubic_cell_side_angstrom": 13.123, "positions_angstrom": {"Ga": [[10.613, 12.272, 7.164], [11.687, 5.233, 8.248], [12.748, 10.494, 0.29], [6.925, 4.548, 9.495], [12.3, 5.934, 4.037], [9.28, 4.101, 12.2], [8.394, 1.68, 2.096], [6.792, 12.222, 4.35], [0.671, 4.887, 11.211], [2.846, 11.094, 11.422], [0.515, 12.844, 5.734], [6.272, 10.653, 0.214]], "Ge": [[6.871, 1.862, 12.034], [3.906, 10.83, 8.114], [2.785, 12.199, 2.163], [0.346, 2.251, 8.547], [4.553, 5.4, 3.505], [10.383, 3.95, 9.986], [3.564, 0.975, 4.048], [8.868, 8.722, 3.278], [11.615, 8.55, 6.374], [11.718, 11.712, 3.181], [10.508, 5.719, 0.511], [4.198, 3.951, 1.343], [10.673, 12.943, 11.403], [10.03, 0.734, 5.299], [1.001, 8.974, 6.14], [9.145, 3.255, 5.301], [3.605, 0.175, 7.916], [10.336, 7.241, 4.667], [4.409, 7.214, 7.14], [10.022, 8.125, 1.154], [2.307, 1.223, 9.67], [1.369, 6.904, 4.751], [7.375, 1.231, 9.487], [5.959, 10.748, 9.611], [5.567, 1.672, 7.826], [8.379, 5.884, 5.389], [4.157, 9.505, 6.019], [1.853, 1.344, 12.802], [6.893, 7.289, 6.827], [5.8, 8.332, 10.37], [9.175, 9.36, 12.211], [3.681, 7.197, 9.656], [11.81, 1.937, 10.391]], "S": [[12.421, 12.547, 1.147], [11.555, 7.505, 8.355], [6.941, 4.252, 11.814], [8.605, 3.064, 8.722], [1.303, 12.776, 11.037], [10.09, 10.175, 6.443], [2.348, 1.075, 6.101], [8.894, 12.866, 3.413], [9.282, 3.488, 3.052], [5.067, 11.771, 11.574], [8.454, 11.26, 0.113], [3.434, 2.266, 11.311], [9.151, 1.824, 12.956], [12.796, 12.346, 7.737], [0.804, 4.598, 8.914], [5.083, 3.816, 8.419], [13.063, 2.853, 12.152], [12.116, 0.799, 4.283], [12.069, 8.849, 1.723]], "Te": [[2.216, 2.898, 2.79], [2.19, 9.906, 0.471], [12.562, 4.755, 1.793], [11.861, 6.64, 11.533], [11.805, 4.012, 5.882], [1.244, 10.825, 4.156], [7.082, 6.648, 3.176], [5.173, 10.946, 2.619], [5.803, 1.696, 1.536], [7.906, 7.022, 9.268], [6.068, 1.593, 5.178], [3.065, 5.234, 5.982], [11.637, 10.324, 11.067], [6.818, 10.05, 6.156], [2.088, 9.401, 9.528], [9.009, 12.301, 9.334], [2.887, 5.973, 11.957], [2.979, 7.392, 2.775], [6.242, 8.042, 12.924]]}}, "structure_relaxed_by_dft": {"cubic_cell_side_angstrom": 13.123, "positions_angstrom": {"Ga": [[10.661, 12.177, 7.097], [11.64, 5.308, 8.361], [12.708, 10.445, 0.322], [6.83, 4.437, 9.524], [12.277, 5.841, 3.995], [9.232, 4.139, 12.314], [8.337, 1.726, 2.13], [6.82, 12.125, 4.346], [0.764, 5.009, 11.134], [2.803, 11.111, 11.48], [0.476, 12.947, 5.714], [6.25, 10.705, 0.171]], "Ge": [[6.763, 1.78, 12.119], [4.018, 10.801, 8.113], [2.822, 11.963, 2.096], [0.39, 2.361, 8.483], [4.521, 5.496, 3.639], [10.338, 3.943, 10.064], [3.56, 0.818, 4.137], [8.676, 8.569, 3.381], [11.67, 8.508, 6.323], [11.642, 11.589, 3.067], [10.575, 5.853, 0.483], [4.219, 3.929, 1.686], [10.83, 12.949, 11.45], [10.051, 0.751, 5.308], [1.167, 8.99, 6.064], [9.269, 3.238, 5.257], [3.642, 0.122, 7.989], [10.329, 7.16, 4.702], [4.369, 7.307, 7.112], [9.798, 8.233, 1.105], [2.378, 1.299, 9.721], [1.316, 6.943, 4.57], [7.489, 1.27, 9.519], [6.074, 10.888, 9.559], [5.731, 1.482, 7.778], [8.413, 5.75, 5.53], [4.055, 9.571, 5.942], [1.896, 1.376, 12.829], [6.87, 7.216, 6.808], [5.806, 8.486, 10.356], [9.016, 9.397, 12.049], [3.694, 7.447, 9.587], [11.836, 1.975, 10.344]], "S": [[12.456, 12.544, 1.122], [11.499, 7.568, 8.377], [6.887, 4.213, 11.829], [8.607, 3.18, 8.661], [1.318, 12.867, 11.088], [10.16, 10.183, 6.186], [2.387, 1.096, 6.246], [8.896, 12.904, 3.435], [9.378, 3.472, 3.016], [5.021, 11.771, 11.573], [8.389, 11.392, 0.032], [3.575, 2.199, 11.377], [9.09, 1.83, 13.04], [12.82, 12.371, 7.714], [0.772, 4.677, 8.83], [5.075, 3.622, 8.351], [0.029, 2.949, 12.023], [12.118, 0.869, 4.282], [11.833, 8.986, 1.851]], "Te": [[2.248, 2.912, 3.141], [2.153, 9.777, 0.44], [12.448, 4.568, 1.802], [11.964, 6.733, 11.555], [11.807, 3.999, 6.002], [1.142, 10.902, 4.115], [7.118, 6.33, 3.273], [5.215, 10.74, 2.644], [5.728, 1.569, 1.742], [7.744, 6.969, 9.32], [6.055, 1.545, 5.105], [3.029, 5.35, 5.937], [11.594, 10.324, 11.121], [6.913, 10.179, 6.246], [2.022, 9.598, 9.449], [9.198, 12.388, 9.321], [3.171, 5.928, 11.609], [2.881, 7.109, 2.449], [6.133, 8.115, 12.905]]}}, "run_times": ["a learned potential's quench at 0.5 K/ps in LAMMPS, 4 melts to a run, 4 runs (400 atoms): 5,385 to 8,041 s each on 4 vCPUs (AMD EPYC, Intel Xeon).", "a learned potential's quench of 6 small cells in LAMMPS (83 atoms): 294 s on 4 vCPUs (AMD EPYC).", "r²SCAN-D3 relaxation, 6 runs (77 to 83 atoms): 162 to 381 s each on 16 vCPUs (Intel Xeon).", "r²SCAN-D3 single point, 6 runs (77 to 83 atoms): 13 to 28 s each on 16 vCPUs (Intel Xeon).", "HSE06 single point, 6 runs (77 to 83 atoms): 31 to 74 s each on 16 vCPUs (Intel Xeon)."]}